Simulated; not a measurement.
{"material": "Pm-3m PrCd(100) on Fm-3m CdO(100)", "family": "metals on semiconductors and insulators", "design": {"substrate": "CdO", "film": "PrCd", "fit": 1}, "method": "One abrupt interface between two stoichiometric slabs in vacuum, at 0 K, with the film strained to the substrate. Indices are on the axes of each space group's standard setting. Each crystal was relaxed beforehand in r²SCAN+rVV10 in VASP. The learned potential PET-MAD ranked its faces and endings, and with D3 chose the arrangement, and but for magnetic metals and some other magnets set the film's thinning and inner displacements and each slab's far face, which DFT holds as they are. r²SCAN+rVV10 in our DFT code (PAW, 480 eV, dipole correction) relaxed up to 6 Å on each side of the interface, and the same atoms of each slab alone, for up to three pairs of endings. The values are those of the pair with the highest work of separation less the cost of its two cuts, which is the potential's less what the bare slabs gain in DFT. Band edges are those of the unstrained bulk crystals in HSE06, plus any spin–orbit shift from r²SCAN in VASP, lined up by the atoms' potentials in each slab's middle, and followed to the interface along any field there.", "check_against_measurements": {"summary": "The barriers were compared with published measurements on 249 pairs, whatever face was measured and with a pair's two barriers related by its measured gap, and were 0.45 eV off for electrons and 0.53 for holes (root mean square), with the largest misses on wide gaps. Their differences between two substrates under one metal beat predicting none, though for electrons only narrowly without the gaps of over 5 eV, but those between two metals on one substrate didn't: they were 0.44 eV off against 0.38, though 70% of those measured at 0.2 eV or more had the right sign. The works were compared with those of 62 pairs, mostly from liquid drops on ceramics or glass and then raised by 28% (the median by which the solid metals' calculated surface energies exceed their liquids' measured surface tensions), and were 0.76 J/m² too high on average, most of all on nitrides, SiC and diamond, and their differences were worse than predicting none (1.04 against 0.54 J/m²). The dipole is unchecked. Where two metals' barriers were calculated to differ by 0.65 eV or more, the measured difference was typically a third of that, so a ranking of metals is the calculation's, and may not hold in real contacts. The 25 electron barriers that were calculated at 0.6 eV or less, with 1.5 eV or more for holes, were 0.5 eV too low on average. About a fifth of the library was added after this comparison: most of its magnets, ordered alloys and semimetals, every crystal of over 24 atoms, and those with Pr, Nd or a noble gas. Eleven electron barriers with those metals, seven of them Cr's, were then 0.77 eV off, or 0.43 without Cr on BN, which was 2.2 eV too low. Three more were stopped unfinished.", "properties": {"electron barrier": {"bar": "missed, with an error in a change of substrate of 0.63 eV, against a bar of 0.40 and 1.31 for predicting no change", "least_change_taken_as_resolved": "0.65 eV"}, "hole barrier": {"bar": "missed, with an error in a change of substrate of 0.80 eV, against a bar of 0.40 and 1.71 for predicting no change", "least_change_taken_as_resolved": "0.8 eV"}}, "failed": {"a barrier's change between two metals on one substrate": "an error of 0.44 eV, against a bar of 0.40 and 0.38 for predicting no change", "work of separation": "an error in a change of 1.04 J/m², against a bar of 0.45 and 0.54 for predicting no change"}}, "known_limit": "Against measurements of liquid metals on crystals with a gap, this method's works of separation did worse than predicting no change. They are those of ideal, clean faces, and can be many times the measured ones, above all on diamond, SiC and nitrides. Our DFT code often warns that a k-mesh, which is shifted off Γ, lacks the crystal's symmetry. For 107 bulk crystals with that warning, the HSE06 gaps were within 0.1 eV of VASP's. Its effect on the slabs is untested.", "warnings": ["The 4f electrons of Pr are held in the core, as for a trivalent atom, by pslibrary's PAW files with an added f projector that was set by agreement with VASP.", "Nothing tests whether the two crystals would react, or whether this interface could be grown. Other faces, endings or oxygen contents can give very different values."], "caution": "Some of these results are doubtful; see the notes after them.", "substrate": {"formula": "CdO", "space_group": "Fm-3m", "lattice_lengths_A": [4.706, 4.706, 4.706], "face": "(100)", "cells_in_the_ending": 1, "outer_planes_before_relaxing": "CdO, CdO at 2.4 Å", "hse06_gap_eV": 0.88, "r2scan_rvv10_gap_without_spin_orbit_coupling_eV": 0.06, "spin_orbit_coupling_included": true, "bare_ionisation_energy_eV": 5.72, "bare_electron_affinity_eV": 4.84}, "film": {"formula": "PrCd", "space_group": "Pm-3m", "lattice_lengths_A": [3.85, 3.85, 3.85], "face": "(100)", "cells_in_the_ending": 1, "outer_planes_before_relaxing": "Pr, Cd at 1.9 Å", "note": "The lattice lengths are the unstrained crystal's, and the bare levels the strained film's.", "bare_work_function_eV": 3.05}, "fit": "4 cells of PrCd(100) on 5 of CdO(100), with [001] along [01-3], in 55.4 Å² and 124 atoms; the film is strained by −3.4% and −3.4% in the plane and +6.4% along its normal", "values": {"electron_barrier_eV": -1.45, "hole_barrier_eV": 2.33, "work_of_separation_J_per_m2": 2.21, "shortest_distance_across_A": 2.3, "interface_dipole_eV": -0.34}, "standard_errors": {"electron_barrier_eV": 1.45, "hole_barrier_eV": 1.45, "interface_dipole_eV": 1.45}, "definitions": {"electron_barrier_eV": "The substrate's conduction edge less the Fermi level.", "hole_barrier_eV": "The Fermi level less the substrate's valence edge.", "work_of_separation_J_per_m2": "The energy to part the interface into two relaxed slabs, with the film still strained.", "shortest_distance_across_A": "The shortest distance between an atom of the substrate and one of the film.", "interface_dipole_eV": "How far joining raises the film's levels against the substrate's, from where a common vacuum level puts them.", "standard_errors": "Rough allowances for tied endings, a field in a slab, charge in r²SCAN's bands or a semimetal's gap on the k-mesh. They aren't statistical, and leave out the method's own error."}, "search": ["the learned potential PET-MAD, with D3's dispersion, relaxed 32 placings of 2 pairs of endings, and has a work of separation of 2.31 J/m² for this one", "CdO ends, before relaxing and in one cell of its face, in CdO, CdO at 2.4 Å", "PrCd ends, before relaxing and in one cell of its face, in Pr, Cd at 1.9 Å", "the potential has no spin, and was given La in place of Pr"], "other_endings": ["in the same DFT with PrCd ending in Cd, Pr at 1.9 Å, which ranks 0.93 J/m² behind: electron barrier −0.89 eV, hole barrier 1.77 eV, dipole −0.06 eV and work of separation 1.32 J/m² (its joined cell's furthest atom, of Pr, moved 1.51 Å; less sure, for charge in r²SCAN's own bands, a negative barrier, a rearranged joined cell and a slab that may have changed form)"], "bonding": "shortest distance across 2.30 Å (Pr–O, the film's atom first); contacts within 1.17 times their covalent radii and 0.7 Å of both atoms' shortest: Pr–O 7.2 per nm² at 2.30 Å", "structure": {"cell_A": [[3.327, 6.655, 0.0], [-6.655, 3.327, 0.0], [0.0, 0.0, 48.0]], "symbols": "Cd O Cd O Cd O Cd O Cd O Cd O Cd O Cd O Cd O Cd O Cd O Cd O Cd O Cd O Cd O Cd O Cd O Cd O Cd O Cd O Cd O Cd O Cd O Cd O Cd O Cd O Cd O Cd O Cd O Cd O Cd O Cd O Cd O Cd O Cd O Cd O Cd O Cd O Cd O Cd O Cd O Cd O Cd O Cd O Cd O Cd O Cd O Cd O Cd O Cd O Cd Pr Cd Pr Cd Pr Cd Pr Cd Pr Cd Pr Cd Pr Cd Pr Cd Pr Cd Pr Cd Pr Cd Pr", "substrate_atoms": 100, "positions_from_the_learned_potential_A": [[-1.66, 4.99, 6.95], [-3.33, 3.33, 6.94], [-3.33, 3.33, 9.27], [-1.67, 4.99, 9.28], [-1.66, 4.99, 11.61], [-3.33, 3.33, 11.61], [-3.33, 3.33, 13.96], [-1.66, 4.99, 13.96], [-1.66, 4.99, 16.32], [-3.33, 3.33, 16.32], [-3.33, 3.33, 18.67], [-1.66, 4.99, 18.67], [-1.66, 4.99, 21.02], [-3.33, 3.33, 21.02], [-3.33, 3.33, 23.37], [-1.66, 4.99, 23.37], [-1.66, 5.02, 25.67], [-3.28, 3.31, 25.77], [-3.28, 3.4, 27.98], [-1.76, 5.1, 28.25], [-1.66, 8.32, 6.95], [-3.33, 6.65, 6.94], [-3.33, 6.65, 9.27], [-1.67, 8.32, 9.28], [-1.66, 8.32, 11.61], [-3.33, 6.65, 11.61], [-3.33, 6.65, 13.96], [-1.66, 8.32, 13.96], [-1.66, 8.32, 16.32], [-3.33, 6.65, 16.32], [-3.33, 6.65, 18.67], [-1.66, 8.32, 18.67], [-1.66, 8.32, 21.02], [-3.33, 6.65, 21.02], [-3.33, 6.65, 23.37], [-1.66, 8.32, 23.37], [-1.63, 8.31, 25.67], [-3.31, 6.7, 25.77], [-3.39, 6.7, 27.99], [-1.55, 8.41, 28.24], [-4.99, 4.99, 6.95], [-3.33, 9.98, 6.94], [3.32, 6.65, 9.27], [-5.0, 4.99, 9.28], [-4.99, 4.99, 11.61], [0.0, 0.0, 11.61], [0.0, 0.0, 13.96], [-4.99, 4.99, 13.96], [-4.99, 4.99, 16.32], [0.0, 0.0, 16.32], [0.0, 0.0, 18.67], [-4.99, 4.99, 18.67], [-4.99, 4.99, 21.02], [0.0, 0.0, 21.02], [0.0, 0.0, 23.37], [-4.99, 4.99, 23.37], [-4.99, 4.99, 25.68], [-3.34, 9.94, 25.77], [-3.26, 9.93, 27.99], [-4.99, 4.99, 28.02], [1.66, 4.99, 6.95], [-0.0, 3.33, 6.94], [-0.0, 3.33, 9.27], [1.66, 4.99, 9.28], [1.66, 4.99, 11.61], [-0.0, 3.33, 11.61], [-0.0, 3.33, 13.96], [1.66, 4.99, 13.96], [1.66, 4.99, 16.32], [-0.0, 3.33, 16.32], [-0.0, 3.33, 18.67], [1.66, 4.99, 18.67], [1.66, 4.99, 21.02], [-0.0, 3.33, 21.02], [-0.0, 3.33, 23.37], [1.66, 4.99, 23.37], [1.63, 5.0, 25.67], [-0.04, 3.34, 25.77], [-0.05, 3.26, 27.99], [1.56, 4.89, 28.25], [-1.66, 1.66, 6.95], [-0.0, 6.65, 6.94], [-0.0, 6.65, 9.27], [-1.67, 1.66, 9.28], [-1.66, 1.66, 11.61], [-0.0, 6.65, 11.61], [-0.0, 6.65, 13.96], [-1.66, 1.66, 13.96], [-1.66, 1.66, 16.32], [-0.0, 6.65, 16.32], [-0.0, 6.65, 18.67], [-1.66, 1.66, 18.67], [-1.66, 1.66, 21.02], [-0.0, 6.65, 21.02], [-0.0, 6.65, 23.37], [-1.66, 1.66, 23.37], [-1.67, 1.63, 25.67], [-0.0, 6.66, 25.92], [0.0, 6.65, 28.23], [-1.57, 1.56, 28.25], [-1.67, 3.32, 41.06], [-4.17, 2.49, 39.07], [-1.67, 3.33, 36.98], [-4.14, 2.51, 34.88], [-1.69, 3.32, 32.98], [-1.44, 8.83, 30.52], [-0.0, 6.65, 41.06], [-2.5, 5.82, 39.07], [-0.0, 6.66, 36.98], [-2.52, 5.86, 34.87], [0.01, 6.66, 32.67], [-2.18, 5.2, 30.53], [-5.0, 4.99, 41.06], [-0.84, 0.83, 39.07], [-4.99, 4.99, 36.98], [-0.82, 0.81, 34.88], [-4.98, 4.98, 32.59], [-1.13, 1.44, 30.53], [-3.33, 8.31, 41.06], [0.83, 4.15, 39.07], [-3.33, 8.32, 36.98], [0.79, 4.14, 34.87], [-3.33, 8.34, 32.98], [1.45, 4.46, 30.52]], "relaxed_positions_A": [[-1.66, 4.99, 6.95], [-3.33, 3.33, 6.94], [-3.33, 3.33, 9.27], [-1.67, 4.99, 9.28], [-1.66, 4.99, 11.61], [-3.33, 3.33, 11.61], [-3.33, 3.33, 13.96], [-1.66, 4.99, 13.96], [-1.66, 4.99, 16.32], [-3.33, 3.33, 16.32], [-3.33, 3.33, 18.67], [-1.66, 4.99, 18.67], [-1.66, 4.99, 21.02], [-3.33, 3.33, 21.02], [-3.33, 3.33, 23.37], [-1.66, 4.99, 23.37], [-1.66, 5.02, 25.68], [-3.28, 3.3, 25.79], [-3.27, 3.41, 28.02], [-1.74, 5.1, 28.39], [-1.66, 8.32, 6.95], [-3.33, 6.65, 6.94], [-3.33, 6.65, 9.27], [-1.67, 8.32, 9.28], [-1.66, 8.32, 11.61], [-3.33, 6.65, 11.61], [-3.33, 6.65, 13.96], [-1.66, 8.32, 13.96], [-1.66, 8.32, 16.32], [-3.33, 6.65, 16.32], [-3.33, 6.65, 18.67], [-1.66, 8.32, 18.67], [-1.66, 8.32, 21.02], [-3.33, 6.65, 21.02], [-3.33, 6.65, 23.37], [-1.66, 8.32, 23.37], [-1.63, 8.32, 25.68], [-3.3, 6.7, 25.79], [-3.41, 6.71, 28.02], [-1.54, 8.4, 28.39], [-4.99, 4.99, 6.95], [-3.33, 9.98, 6.94], [3.32, 6.65, 9.27], [-5.0, 4.99, 9.28], [-4.99, 4.99, 11.61], [0.0, 0.0, 11.61], [0.0, 0.0, 13.96], [-4.99, 4.99, 13.96], [-4.99, 4.99, 16.32], [0.0, 0.0, 16.32], [0.0, 0.0, 18.67], [-4.99, 4.99, 18.67], [-4.99, 4.99, 21.02], [0.0, 0.0, 21.02], [0.0, 0.0, 23.37], [-4.99, 4.99, 23.37], [-4.99, 4.99, 25.68], [-3.36, 9.93, 25.79], [-3.25, 9.93, 28.02], [-4.99, 4.99, 27.99], [1.66, 4.99, 6.95], [-0.0, 3.33, 6.94], [-0.0, 3.33, 9.27], [1.66, 4.99, 9.28], [1.66, 4.99, 11.61], [0.0, 3.33, 11.61], [0.0, 3.33, 13.96], [1.66, 4.99, 13.96], [1.66, 4.99, 16.32], [0.0, 3.33, 16.32], [0.0, 3.33, 18.67], [1.66, 4.99, 18.67], [1.66, 4.99, 21.02], [0.0, 3.33, 21.02], [0.0, 3.33, 23.37], [1.66, 4.99, 23.37], [1.63, 4.99, 25.68], [-0.05, 3.36, 25.79], [-0.06, 3.24, 28.01], [1.55, 4.91, 28.39], [-1.66, 1.66, 6.95], [-0.0, 6.65, 6.94], [-0.0, 6.65, 9.27], [-1.67, 1.66, 9.28], [-1.66, 1.66, 11.61], [0.0, 6.65, 11.61], [0.0, 6.65, 13.96], [-1.66, 1.66, 13.96], [-1.66, 1.66, 16.32], [0.0, 6.65, 16.32], [0.0, 6.65, 18.67], [-1.66, 1.66, 18.67], [-1.66, 1.66, 21.02], [0.0, 6.65, 21.02], [0.0, 6.65, 23.37], [-1.66, 1.66, 23.37], [-1.66, 1.63, 25.68], [0.0, 6.65, 25.92], [0.0, 6.65, 28.21], [-1.59, 1.55, 28.4], [-1.67, 3.32, 40.94], [-4.17, 2.49, 38.95], [-1.67, 3.33, 36.85], [-4.1, 2.51, 34.79], [-1.68, 3.32, 32.96], [-1.36, 8.9, 30.63], [-0.01, 6.65, 40.94], [-2.51, 5.81, 38.95], [-0.01, 6.65, 36.85], [-2.52, 5.89, 34.78], [0.01, 6.66, 32.71], [-2.24, 5.3, 30.63], [-5.0, 4.98, 40.94], [-0.84, 0.82, 38.95], [-5.0, 4.99, 36.85], [-0.82, 0.77, 34.79], [-4.99, 4.98, 32.65], [-1.08, 1.36, 30.63], [-3.34, 8.31, 40.94], [0.82, 4.15, 38.95], [-3.33, 8.32, 36.85], [0.76, 4.14, 34.78], [-3.33, 8.33, 32.96], [1.36, 4.41, 30.63]], "largest_force_eV_per_A": 0.066}, "notes_on_the_results": {"warnings": ["r²SCAN all but closes CdO's gap, so its edges are less sure.", "The Fermi level has reached r²SCAN's own conduction band, whose carriers hold it back, so the barriers are less sure. The edges are read just behind the relaxed atoms.", "A negative barrier's size isn't reliable, since the edges were corrected after the charge had settled, and the k-mesh misses the band's extremum. It means that there is little or no barrier, and that the other is about the gap."]}, "run_times": ["structure search with the learned potential PET-MAD and D3 (124 atoms): 230 s on 16 vCPUs (AMD EPYC).", "r²SCAN+rVV10 potentials and edges of a bulk crystal in our DFT code (2 atoms): 6 s on 16 vCPUs (AMD EPYC).", "HSE06 band edges of a bulk crystal in our DFT code (2 atoms): 5 s on 16 vCPUs (AMD EPYC).", "r²SCAN+rVV10 relaxation of a slab in our DFT code, 3 runs (100 to 124 atoms): 97 to 228 s each on 16 vCPUs (AMD EPYC, Intel Xeon).", "r²SCAN+rVV10 single point of a slab in our DFT code, 3 runs (100 to 124 atoms): 145 to 306 s each on 16 vCPUs (Intel Xeon).", "r²SCAN+rVV10 relaxation of a slab in our DFT code (24 atoms): 131 s on 16 vCPUs (Intel Xeon).", "r²SCAN+rVV10 single point of a slab in our DFT code, 2 runs (24 atoms): 49 to 84 s each on 16 vCPUs (AMD EPYC, Intel Xeon).", "r²SCAN+rVV10 relaxation of a slab in our DFT code (24 atoms): 51 s on 16 vCPUs (AMD EPYC)."]}